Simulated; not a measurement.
{"material": "P6/mmm YB₂(11-20) on P4/nmm BiOF(001)", "family": "metals on semiconductors and insulators", "design": {"substrate": "BiOF", "film": "YB2", "fit": 1}, "method": "One abrupt interface between two stoichiometric slabs in vacuum, at 0 K, with the film strained to the substrate. Indices are on the axes of each space group's standard setting. Each crystal was relaxed beforehand in r²SCAN+rVV10 in VASP. The learned potential PET-MAD ranked its faces and endings, and with D3 chose the arrangement, and but for magnetic metals and some other magnets set the film's thinning and inner displacements and each slab's far face, which DFT holds as they are. r²SCAN+rVV10 in our DFT code (PAW, 480 eV, dipole correction) relaxed up to 6 Å on each side of the interface, and the same atoms of each slab alone, for up to three pairs of endings. The values are those of the pair with the highest work of separation less the cost of its two cuts, which is the potential's less what the bare slabs gain in DFT. Band edges are those of the unstrained bulk crystals in HSE06, plus any spin–orbit shift, lined up by the atoms' potentials in each slab's middle, and followed to the interface along any field there. The spin–orbit shifts of BiOF are HSE06's own, on that build. They're how far the whole zone's edges move, against the mean potential, when the coupling is turned on.", "check_against_measurements": {"summary": "The barriers were compared with published measurements on 249 pairs, whatever face was measured and with a pair's two barriers related by its measured gap, and were 0.45 eV off for electrons and 0.53 for holes (root mean square), with the largest misses on wide gaps. Their differences between two substrates under one metal beat predicting none, though for electrons only narrowly without the gaps of over 5 eV, but those between two metals on one substrate didn't: they were 0.44 eV off against 0.38, though 70% of those measured at 0.2 eV or more had the right sign. The works were compared with those of 62 pairs, mostly from liquid drops on ceramics or glass and then raised by 28% (the median by which the solid metals' calculated surface energies exceed their liquids' measured surface tensions), and were 0.76 J/m² too high on average, most of all on nitrides, SiC and diamond, and their differences were worse than predicting none (1.04 against 0.54 J/m²). The dipole is unchecked. Where two metals' barriers were calculated to differ by 0.65 eV or more, the measured difference was typically a third of that, so a ranking of metals is the calculation's, and may not hold in real contacts. The 25 electron barriers that were calculated at 0.6 eV or less, with 1.5 eV or more for holes, were 0.5 eV too low on average. About a fifth of the library was added after this comparison: most of its magnets, ordered alloys and semimetals, every crystal of over 24 atoms, and those with Pr, Nd or a noble gas. Eleven electron barriers with those metals, seven of them Cr's, were then 0.77 eV off, or 0.43 without Cr on BN, which was 2.2 eV too low. Three more were stopped unfinished.", "properties": {"electron barrier": {"bar": "missed, with an error in a change of substrate of 0.63 eV, against a bar of 0.40 and 1.31 for predicting no change", "least_change_taken_as_resolved": "0.65 eV"}, "hole barrier": {"bar": "missed, with an error in a change of substrate of 0.80 eV, against a bar of 0.40 and 1.71 for predicting no change", "least_change_taken_as_resolved": "0.8 eV"}}, "failed": {"a barrier's change between two metals on one substrate": "an error of 0.44 eV, against a bar of 0.40 and 0.38 for predicting no change", "work of separation": "an error in a change of 1.04 J/m², against a bar of 0.45 and 0.54 for predicting no change"}}, "known_limit": "Against measurements of liquid metals on crystals with a gap, this method's works of separation did worse than predicting no change. They are those of ideal, clean faces, and can be many times the measured ones, above all on diamond, SiC and nitrides.", "warnings": ["Nothing tests how far the two crystals would react in time, or whether this interface could be grown. Other faces, endings or oxygen contents can give very different values."], "caution": "Some of these results are doubtful; see the notes after them.", "substrate": {"formula": "BiOF", "space_group": "P4/nmm", "lattice_lengths_A": [3.729, 3.729, 6.179], "face": "(001)", "cells_in_the_ending": 1, "outer_planes_before_relaxing": "F, Bi at 0.8 Å, O₂ at 2.1 Å", "on_the_relaxed_bare_face": "each element's outermost atom lies at a depth of 0.0 Å for F, 0.8 Å for Bi and 2.1 Å for O", "hse06_gap_eV": 4.09, "r2scan_rvv10_gap_without_spin_orbit_coupling_eV": 3.78, "spin_orbit_coupling_included": true, "bare_ionisation_energy_eV": 7.5, "bare_electron_affinity_eV": 3.41}, "film": {"formula": "YB2", "space_group": "P6/mmm", "lattice_lengths_A": [3.296, 3.296, 3.86], "face": "(11-20)", "cells_in_the_ending": 1, "outer_planes_before_relaxing": "YB₂, YB₂ at 1.6 Å", "on_the_relaxed_bare_face": "each element's outermost atom lies at a depth of 0.0 Å for Y and 0.5 Å for B", "note": "The lattice lengths are the unstrained crystal's, and the bare levels the strained film's.", "bare_work_function_eV": 2.99}, "fit": "2 cells of YB₂(11-20) on 3 of BiOF(001), with [0001] along [100], in 41.7 Å² and 96 atoms; the film is strained by −2.0% and −3.4% in the plane and +0.9% along its normal", "values": {"electron_barrier_eV": null, "hole_barrier_eV": null, "work_of_separation_J_per_m2": 1.22, "shortest_distance_across_A": 2.19, "interface_dipole_eV": null}, "standard_errors": {"electron_barrier_eV": null, "hole_barrier_eV": null, "interface_dipole_eV": null}, "definitions": {"electron_barrier_eV": "The substrate's conduction edge less the Fermi level.", "hole_barrier_eV": "The Fermi level less the substrate's valence edge.", "work_of_separation_J_per_m2": "The energy to part the interface into two relaxed slabs, with the film still strained.", "shortest_distance_across_A": "The shortest distance between an atom of the substrate and one of the film.", "interface_dipole_eV": "How far joining raises the film's levels against the substrate's, from where a common vacuum level puts them.", "standard_errors": "Rough allowances for tied endings, a field in a slab, charge in r²SCAN's bands or a semimetal's gap on the k-mesh. They aren't statistical, and leave out the method's own error."}, "search": ["the learned potential PET-MAD, with D3's dispersion, relaxed 32 placings, and has a work of separation of 1.37 J/m² for this one", "BiOF ends, before relaxing and in one cell of its face, in F, Bi at 0.8 Å, O₂ at 2.1 Å", "YB₂ ends, before relaxing and in one cell of its face, in YB₂, YB₂ at 1.6 Å"], "other_endings": [], "bonding": "shortest distance across 2.19 Å (Y–F, the film's atom first); contacts within 1.17 times their covalent radii and 0.7 Å of both atoms' shortest: Y–F 7.2 per nm² at 2.19–2.40 Å", "structure": {"cell_A": [[3.729, 0.0, 0.0], [0.0, 11.187, 0.0], [0.0, 0.0, 43.2]], "symbols": "F Bi O O Bi F F Bi O O Bi F F Bi O O Bi F F Bi O O Bi F F Bi O O Bi F F Bi O O Bi F F Bi O O Bi F F Bi O O Bi F F Bi O O Bi F Y B B Y B B Y B B Y B B Y B B Y B B Y B B Y B B Y B B Y B B Y B B Y B B Y B B Y B B", "substrate_atoms": 54, "positions_from_the_learned_potential_A": [[2.0, 0.17, 6.97], [3.63, 1.75, 7.79], [3.71, 11.16, 9.1], [1.84, 1.85, 9.1], [1.82, 11.13, 10.39], [0.05, 1.94, 11.26], [1.86, 0.0, 13.14], [0.0, 1.86, 13.99], [0.0, 0.0, 15.29], [1.86, 1.86, 15.29], [1.86, 0.0, 16.59], [0.0, 1.86, 17.44], [1.9, 0.26, 19.33], [3.72, 1.84, 20.09], [0.01, 11.17, 21.31], [1.87, 1.89, 21.45], [1.86, 0.01, 22.62], [0.01, 1.4, 23.75], [2.0, 3.9, 6.97], [3.63, 5.47, 7.79], [3.71, 3.71, 9.1], [1.84, 5.58, 9.1], [1.82, 3.67, 10.39], [0.05, 5.67, 11.26], [1.86, 3.73, 13.14], [0.0, 5.59, 13.99], [0.0, 3.73, 15.29], [1.86, 5.59, 15.29], [1.86, 3.73, 16.59], [0.0, 5.59, 17.44], [1.91, 3.93, 19.47], [3.7, 5.55, 20.26], [0.01, 3.71, 21.58], [1.87, 5.61, 21.64], [1.87, 3.69, 22.82], [0.01, 5.61, 23.62], [2.0, 7.63, 6.97], [3.63, 9.2, 7.79], [3.71, 7.44, 9.1], [1.84, 9.3, 9.1], [1.82, 7.4, 10.39], [0.05, 9.4, 11.26], [1.86, 7.46, 13.14], [0.0, 9.32, 13.99], [0.0, 7.46, 15.29], [1.86, 9.32, 15.29], [1.86, 7.46, 16.59], [0.0, 9.32, 17.44], [1.91, 7.44, 19.46], [3.72, 9.21, 20.14], [0.01, 7.49, 21.6], [1.87, 9.31, 21.42], [1.87, 7.5, 22.86], [0.01, 9.75, 23.73], [0.01, 11.17, 36.23], [1.87, 1.94, 35.76], [1.87, 3.62, 35.76], [0.01, 2.78, 34.27], [1.87, 4.68, 34.38], [1.87, 0.88, 34.38], [0.01, 11.17, 32.7], [1.87, 1.86, 32.62], [1.87, 3.7, 32.62], [0.01, 2.78, 30.99], [1.87, 4.65, 30.99], [1.87, 0.91, 30.99], [0.01, 11.17, 29.28], [1.87, 1.86, 29.38], [1.87, 3.7, 29.36], [0.01, 2.78, 27.71], [1.87, 4.68, 27.64], [1.87, 0.86, 27.55], [0.01, 5.58, 25.79], [1.87, 1.97, 26.27], [1.87, 3.62, 26.22], [0.01, 5.58, 36.23], [1.87, 7.54, 35.76], [1.87, 9.21, 35.76], [0.01, 8.37, 34.27], [1.87, 10.28, 34.38], [1.87, 6.47, 34.38], [0.01, 5.58, 32.7], [1.87, 7.45, 32.62], [1.87, 9.29, 32.62], [0.01, 8.37, 30.99], [1.87, 10.25, 30.99], [1.87, 6.5, 30.99], [0.01, 5.58, 29.31], [1.87, 7.45, 29.36], [1.87, 9.29, 29.38], [0.01, 8.37, 27.71], [1.87, 10.28, 27.55], [1.87, 6.47, 27.63], [0.01, 11.16, 25.62], [1.87, 7.53, 26.22], [1.87, 9.18, 26.26]], "relaxed_positions_A": [[2.0, 0.17, 6.97], [3.63, 1.75, 7.79], [3.71, 11.16, 9.1], [1.84, 1.85, 9.1], [1.82, 11.13, 10.39], [0.05, 1.94, 11.26], [1.86, 0.0, 13.14], [0.0, 1.86, 13.99], [0.0, 0.0, 15.29], [1.86, 1.86, 15.29], [1.86, 0.0, 16.59], [0.0, 1.86, 17.44], [1.86, -0.13, 19.22], [3.73, 1.96, 20.15], [0.0, 11.21, 21.27], [1.87, 1.88, 21.39], [1.87, 0.01, 22.6], [0.0, 1.42, 23.67], [2.0, 3.9, 6.97], [3.63, 5.47, 7.79], [3.71, 3.71, 9.1], [1.84, 5.58, 9.1], [1.82, 3.67, 10.39], [0.05, 5.67, 11.26], [1.86, 3.73, 13.14], [0.0, 5.59, 13.99], [0.0, 3.73, 15.29], [1.86, 5.59, 15.29], [1.86, 3.73, 16.59], [0.0, 5.59, 17.44], [1.86, 3.84, 19.39], [3.73, 5.62, 20.31], [0.0, 3.72, 21.59], [1.87, 5.6, 21.66], [1.87, 3.7, 22.89], [0.0, 5.59, 23.6], [2.0, 7.63, 6.97], [3.63, 9.2, 7.79], [3.71, 7.44, 9.1], [1.84, 9.3, 9.1], [1.82, 7.4, 10.39], [0.05, 9.4, 11.26], [1.86, 7.46, 13.14], [0.0, 9.32, 13.99], [0.0, 7.46, 15.29], [1.86, 9.32, 15.29], [1.86, 7.46, 16.59], [0.0, 9.32, 17.44], [1.86, 7.3, 19.39], [3.74, 9.32, 20.11], [0.0, 7.5, 21.59], [1.87, 9.31, 21.41], [1.87, 7.53, 22.86], [0.0, 9.78, 23.68], [0.01, 11.19, 36.21], [1.87, 1.97, 35.75], [1.87, 3.64, 35.75], [0.01, 2.8, 34.26], [1.87, 4.7, 34.36], [1.87, 0.9, 34.36], [0.01, 11.19, 32.68], [1.87, 1.88, 32.6], [1.87, 3.72, 32.6], [0.0, 2.8, 30.97], [1.87, 4.67, 30.97], [1.87, 0.93, 30.98], [0.0, 11.19, 29.24], [1.87, 1.88, 29.36], [1.87, 3.72, 29.35], [0.0, 2.8, 27.7], [1.87, 4.69, 27.61], [1.87, 0.89, 27.55], [0.0, 5.6, 25.78], [1.87, 1.99, 26.24], [1.87, 3.63, 26.19], [0.01, 5.6, 36.21], [1.87, 7.56, 35.75], [1.87, 9.23, 35.75], [0.01, 8.39, 34.26], [1.87, 10.3, 34.36], [1.87, 6.49, 34.36], [0.01, 5.6, 32.68], [1.87, 7.47, 32.6], [1.87, 9.32, 32.6], [0.0, 8.39, 30.97], [1.87, 10.27, 30.97], [1.87, 6.52, 30.98], [0.0, 5.6, 29.28], [1.87, 7.47, 29.35], [1.87, 9.31, 29.36], [0.0, 8.4, 27.71], [1.87, 10.3, 27.55], [1.87, 6.5, 27.61], [0.0, 11.19, 25.61], [1.87, 7.57, 26.2], [1.87, 9.21, 26.24]], "largest_force_eV_per_A": 0.11}, "notes_on_the_results": {"warnings": ["The comparison with measurements had no search of the whole zone, and took every spin–orbit shift from r²SCAN, so it doesn't test how the edges of BiOF are found here."], "why_null": "Values of electron_barrier_eV, hole_barrier_eV and interface_dipole_eV that aren't known to be sound are left out."}, "run_times": ["structure search with the learned potential PET-MAD and D3 (96 atoms): 203 s on 16 vCPUs (Intel Xeon).", "r²SCAN+rVV10 potentials and edges of a bulk crystal in our DFT code (6 atoms): 4 s on 16 vCPUs (AMD EPYC).", "HSE06 band edges of a bulk crystal in our DFT code (6 atoms): 6 s on 16 vCPUs (AMD EPYC).", "r²SCAN+rVV10 relaxation of a slab in our DFT code, 3 runs (42 to 96 atoms): 25 to 1,047 s each on 16 vCPUs (Intel Xeon).", "r²SCAN+rVV10 single point of a slab in our DFT code, 3 runs (42 to 96 atoms): 53 to 158 s each on 16 vCPUs (AMD EPYC, Intel Xeon).", "HSE06 band edges of BiOF, at listed points and over the zone, in our DFT code (6 atoms): 12 s on 16 vCPUs (AMD EPYC).", "HSE06 band edges of BiOF over the zone, without and with spin–orbit coupling, each started from r²SCAN, in our DFT code (6 atoms): 38 s on 16 vCPUs (Intel Xeon)."]}